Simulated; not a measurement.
{"formula": "Zr2O3", "space_group": "Pnma", "property": "elastic stiffness", "method": {"name": "r²SCAN, from the stresses under strains of about 1% with the atoms relaxed, at 0 K", "program": "dft", "known_error": "In our tests of r²SCAN on semiconductors and insulators without moments, the bulk modulus was typically 6% from the measured one (167 crystals), and the shear modulus 4%, mostly too high (57). The strained cells have tetrahedra with Blöchl's correction."}, "notes": ["The constants are the independent ones, in Voigt's notation, with x along a and y in the plane of a and b.", "The first three moduli are a polycrystal's, as Hill's means of Reuss's and Voigt's bounds, and they give the sound speeds and the Debye temperature. The hydrostatic bulk modulus is a single crystal's, in the limit of zero pressure. The minimum conductivity is Cahill's estimate of what vibrations alone would carry in the same solid fully disordered, at high temperature, and isn't the crystal's.", "An elastically stable crystal can still have unstable vibrations."], "caution": "The crystal's structure or ground state is in some doubt; see the notes after the results.", "values": {"bulk_modulus_GPa": 227, "shear_modulus_GPa": 138, "young_modulus_GPa": 345, "poisson_ratio": 0.25, "elastically_stable": true, "elastic_constants_GPa": {"C11": 458, "C12": 122, "C13": 151, "C22": 482, "C23": 135, "C33": 316, "C44": 150, "C55": 137, "C66": 132}, "density_g_per_cm3": 6.86, "hydrostatic_bulk_modulus_GPa": 224, "bulk_modulus_bounds_GPa": [224, 230], "shear_modulus_bounds_GPa": [136, 140], "universal_anisotropy_index": 0.19, "bulk_over_shear_modulus": 1.64, "young_moduli_along_x_y_z_GPa": [378, 416, 246], "linear_compressibilities_along_x_y_z_per_TPa": [1.17, 1.19, 2.1], "longitudinal_sound_speed_km_per_s": 7.75, "transverse_sound_speed_km_per_s": 4.49, "mean_sound_speed_km_per_s": 4.98, "debye_temperature_K": 664, "minimum_lattice_thermal_conductivity_W_per_m_K": 1.9}, "structure": {"cell": {"a": 8.327, "b": 3.063, "c": 8.753}, "sites": [["Zr", "4c", 0.0284, 0.25, 0.1834], ["Zr", "4c", 0.195, 0.25, 0.521], ["O", "4c", 0.1265, 0.25, 0.9481], ["O", "4c", 0.296, 0.25, 0.192], ["O", "4c", 0.4412, 0.25, 0.8795]], "relaxed_in": "r²SCAN", "starting_structure": "a guess, made by putting other elements into another crystal's structure, and relaxing or resizing it with learned potentials"}, "ground_state": {"method": "r²SCAN", "program": "dft", "energy_above_hull_meV_per_atom": 49, "magnetic_order": "none"}, "notes_on_the_results": {"notes": ["The remaining notes are on the crystal's structure and ground state.", "In r²SCAN, a gap as narrow as this crystal's is often half the real one, or less."]}, "run_times": {"this_property": ["r²SCAN relaxation in a fixed cell for the elastic constants, 6 runs (20 atoms, 1,408 k-points, 5 steps): 65 to 87 s each on 16 vCPUs (AMD EPYC), summing to 7.2 min."]}}